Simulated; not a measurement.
{"series": "Adsorption of compounds of Al on a free monolayer of MoS₂, beyond DFT", "what_changes": "the ligands", "about": "These values are gathered from the members' own records, and the series may have further members that aren't given here. A pair of members is compared in the methods that have both. The methods disagree on it if two put it in opposite orders, each by more than any stated margin, and it's otherwise too close to tell if one is within that margin. Signs are counted likewise. A percentage is null where the mean size is within the margin. Agreement between methods doesn't show that they're right.", "quantities": [{"quantity": "adsorption energy, in eV", "methods_and_checks": ["Plane-wave PAW DFT, with one adsorbate in a periodic slab's cell. A learned potential proposed the poses, r²SCAN+rVV10 relaxed the best, and the other functionals took its lowest structure, which they relaxed again on metals and left as it was elsewhere, so another form may be lower in them. Each value is for the lowest structure found in which the adsorbate stays whole, counted from the clean slab and the free adsorbate, and is negative for binding. A member that reacted in every start, or in effect in its lowest structure, is missing. Reactions weren't searched for and no barrier was calculated, so a member with no remark on a lower product may be only metastable too. Members can also differ in their cell, as each one's coverage shows, and unlike surfaces in their slab's thickness and in how fully they're ended. The methods beyond DFT are single points on r²SCAN+rVV10's structures. The RPA takes the whole slab and PBEsol's orbitals, and rSE adds renormalised single excitations. A CCSD(T)-corrected value is RPA+rSE's on the slab, or failing that r²SCAN+rVV10's, plus CCSD(T)'s difference from it on a capped cluster."], "members": [{"member": "AlCl3", "note": "0.7 per nm²; Al bonded to the surface's S at 2.52 Å; counted from the monomer, though its vapour can be largely dimers; in r²SCAN+rVV10 its class is unchecked against measurements; in RPA+rSE its class is unchecked against measurements", "RPA+rSE": -0.78, "RPA": -0.59, "r²SCAN+rVV10": -0.75, "rev-vdW-DF2": -0.71, "RPBE-D3": -0.81, "HSE06-D3": -1.09, "ωB97M-V": -0.8}, {"member": "AlMe2Cl", "note": "0.7 per nm²; Al partly bonded to the surface's S at 2.73 Å; counted from the monomer, though its vapour can be largely dimers; in r²SCAN+rVV10 its class is unchecked against measurements; in RPA+rSE its class is unchecked against measurements", "RPA+rSE": -0.59, "RPA": -0.43, "r²SCAN+rVV10": -0.57, "rev-vdW-DF2": -0.54, "RPBE-D3": -0.62, "HSE06-D3": -0.84, "ωB97M-V": -0.64}, {"member": "AlMe3", "note": "0.7 per nm²; Al partly bonded to the surface's S at 2.80 Å; counted from the monomer, though its vapour can be largely dimers; in r²SCAN+rVV10 its class is unchecked against measurements; in RPA+rSE its class is unchecked against measurements", "RPA+rSE": -0.55, "RPA": -0.4, "r²SCAN+rVV10": -0.54, "rev-vdW-DF2": -0.51, "RPBE-D3": -0.59, "HSE06-D3": -0.78, "ωB97M-V": -0.61}], "agreement": {"margin": 0.05, "all methods": {"on_each_member's_sign": {"agree": 3, "disagree": 0}, "on_each_pair's_order": {"agree": 2, "disagree": 0, "too_close_to_tell": 1}}, "RPA against RPA+rSE": {"on_each_member's_sign": {"agree": 3, "disagree": 0}, "on_each_pair's_order": {"agree": 2, "disagree": 0, "too_close_to_tell": 1}, "mean_difference": 0.167, "mean_absolute_difference_as_percent_of_the_mean_size": 26.0, "mean_absolute_difference_in_changes_between_members_as_percent_of_their_mean_size": 17.4}, "r²SCAN+rVV10 against RPA+rSE": {"on_each_member's_sign": {"agree": 3, "disagree": 0}, "on_each_pair's_order": {"agree": 2, "disagree": 0, "too_close_to_tell": 1}, "mean_difference": 0.02, "mean_absolute_difference_as_percent_of_the_mean_size": 3.1, "mean_absolute_difference_in_changes_between_members_as_percent_of_their_mean_size": 8.7}, "rev-vdW-DF2 against RPA+rSE": {"on_each_member's_sign": {"agree": 3, "disagree": 0}, "on_each_pair's_order": {"agree": 2, "disagree": 0, "too_close_to_tell": 1}, "mean_difference": 0.0533, "mean_absolute_difference_as_percent_of_the_mean_size": 8.3, "mean_absolute_difference_in_changes_between_members_as_percent_of_their_mean_size": 13.0}, "RPBE-D3 against RPA+rSE": {"on_each_member's_sign": {"agree": 3, "disagree": 0}, "on_each_pair's_order": {"agree": 2, "disagree": 0, "too_close_to_tell": 1}, "mean_difference": -0.0333, "mean_absolute_difference_as_percent_of_the_mean_size": 5.2, "mean_absolute_difference_in_changes_between_members_as_percent_of_their_mean_size": 4.3}, "HSE06-D3 against RPA+rSE": {"on_each_member's_sign": {"agree": 3, "disagree": 0}, "on_each_pair's_order": {"agree": 2, "disagree": 0, "too_close_to_tell": 1}, "mean_difference": -0.263, "mean_absolute_difference_as_percent_of_the_mean_size": 41.1, "mean_absolute_difference_in_changes_between_members_as_percent_of_their_mean_size": 34.8}, "ωB97M-V against RPA+rSE": {"on_each_member's_sign": {"agree": 3, "disagree": 0}, "on_each_pair's_order": {"agree": 2, "disagree": 0, "too_close_to_tell": 1}, "mean_difference": -0.0433, "mean_absolute_difference_as_percent_of_the_mean_size": 6.8, "mean_absolute_difference_in_changes_between_members_as_percent_of_their_mean_size": 17.4}}}]}